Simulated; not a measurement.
{"property": "local vibrational modes of a defect", "host": "wurtzite GaN", "formula": "GaN", "defect": "P on a site of N paired with an interstitial Be", "symbol": "P_N–Be_i", "charge": "+2", "space_group_of_the_host": "P6_3mc", "series": ["Local modes of an interstitial Be paired with another defect, in wurtzite GaN", "Local modes of P_N–Be_i in wurtzite GaN, by charge", "Local modes of P_N–Be_i(+2) across hosts"], "method": "Every value is calculated by DFT, and not measured, in the plane-wave PAW program VASP 6.6.1, and is in the meta-GGA r²SCAN unless it's under another method's name. The cell has 72 sites, on the lattice of r²SCAN in our DFT code, with one mean-value k-point, a cutoff of 500 eV and the PAW files Be, Ga_d_GW, N_GW_new and P_GW. Its charge has a uniform background, and its forces no correction for that. Each run began with a rough one in PBEsol, from neutral atoms, whose mismatch in charge can set off a BRMIX warning there. The form and spin that it starts from were the lowest at this charge in HSE06, in a search of many sites, shapes and spins in our DFT code, on an earlier build, in which this charge is stable for some Fermi levels. That leaves out states whose carrier spreads into the host's bands. Such a search misses a lower form in about 4% of cases. r²SCAN relaxed that start, and moved the light atom (Be#1) by ±0.02 Å along three axes. The other force constants began as the perfect supercell's in r²SCAN, with guessed springs for new bonds. Those that a local mode needs were then calculated, by further moves along it, until at least 95% of it lay along calculated moves. That analysis is by our own code. To compare methods, the screened hybrid HSE06 and the GGAs PBEsol and RPBE were each set to relax the defect in that cell, and to move it there along the highest of those modes, up to three (only the highest of a degenerate set), allowing for a small change in their shape. All keep that one lattice. Each method's own would change its values. There is no dispersion term, spin–orbit coupling, temperature or zero-point expansion of the lattice.", "lab_check": "For modes of heavier atoms, r²SCAN passed a check against 45 measured lines in semiconductors, with none in an oxide. It found no mode for one. Its harmonic values of the rest were 2.0% off on average and 9% at worst, and its changes between defects in one host were 8% off, with the right sign in 269 of the 270 that were over 3%. HSE06 was about 2% off, and PBEsol and RPBE 3 to 4% too low. Over both H and heavier atoms, 45 isotope shifts were 4.6% off. Most of the measured lines were read in abstracts, reviews and tables, and no mode in a gap of the host's bands was among them.", "known_error": "In 95 defects in oxides, nitrides and other crystals with wide gaps, a cell of about twice this size changed local modes by 0.5% on average and 2.6% at most, but for one that relaxed otherwise. A 2×2×2 k-mesh changed those of about 120 defects by 0.2% on average and 3% at most. Harder PAW files at 950 eV changed 115 defects' modes by 0.5% on average and 7% at most. Moving every atom changed three defects' by at most 0.2%. A mode near a band's edge can count as local in one cell and not in another, and one can be missed if it's weakly localised, above all in a gap, or if it lies mostly on a displaced neighbour. Under 1,000 cm⁻¹ HSE06's values, which come from its forces, are now and then rough. ", "definitions": "A local mode here lies outside the perfect crystal's phonon bands (over 1% above their top, or in a gap and 2.5% clear of them), and has at least 30% of its kinetic energy on the light atoms and their neighbours. The defect's other atoms may have modes of their own, which are given apart, and only where they were calculated and lie over 2% above the bands. The point group is that of the atoms within about 3 Å of the defect, to 0.05 Å. Modes that it makes degenerate are given as one, at their mean, since the cell's shape and its k-points can split them, and can lower the point group too. Wavenumbers are harmonic unless they're called anharmonic, and are for each element's commonest isotope. Whether a mode shows in infrared absorption or Raman scattering isn't calculated. A light atom's force constants and own wavenumbers are with every other atom held, along its three principal axes, and aren't lines of a spectrum. Its quartiles are those of the wavenumbers among which its kinetic energy along that axis is shared once all atoms move. Inside the host's bands these are rough, since they rest mostly on the perfect crystal's force constants, and are no sharp lines. A small v is a vacancy.", "structure_in_r²SCAN": {"shape": "One P lies on a 4-fold site of N, with 4 Ga at 2.20 to 2.21 Å. One Be lies between the sites, with 3 N at 1.70 Å and 6 Ga at 2.26 to 2.60 Å. Those two atoms are 2.94 Å apart.", "point_group": "Cs", "atoms_Å": {"Be#1": "0.000 0.000 0.000", "N#2": "1.455 -0.838 0.242", "N#3": "-1.414 -0.888 0.313", "N#4": "0.066 1.672 0.316", "Ga#5": "-1.746 1.014 1.011", "Ga#6": "0.054 -2.050 1.037", "Ga#7": "1.803 0.984 1.042", "Ga#8": "1.629 -0.942 -1.767", "Ga#9": "0.252 1.968 -1.675", "Ga#10": "-1.587 -1.192 -1.675", "P#11": "-1.568 0.912 -2.317"}, "largest_force_left_eV/Å": 0.003}, "electrons_in_r²SCAN": {"net_spin_μB": 0, "least_gap_within_one_spin_at_the_k_point_eV": 3.42, "energies_of_other_net_spins_above_it_unrelaxed_eV": {"2 μB": 3.4}}, "top_of_the_host's_phonon_bands_in_r²SCAN": "742 cm⁻¹, from the force constants of a perfect cell of 156 sites. Those lack the long-range field of the longest longitudinal optical waves, which may lie higher, or in a gap. Without that field a gap among the optical bands can also close, and a mode in it then isn't listed.", "local_modes": [{"r²SCAN_wavenumber_cm⁻¹": 792, "degeneracy": 1, "lies": "7% above the host's phonon bands", "shares_of_its_kinetic_energy": {"Be#1": 0.55, "N#2": 0.09, "N#3": 0.07, "N#4": 0.02}, "moves_for_a_longest_of_1": {"Be#1": "-0.94 0.30 0.13", "N#2": "0.30 -0.14 0.00", "N#3": "0.27 0.08 -0.07", "N#4": "0.09 -0.13 -0.04", "Ga#5": "0.04 -0.03 -0.02"}, "changes_of_bonds_with_those_moves": {"Be#1–N#2": 1.27, "Be#1–N#3": -0.93, "Be#1–N#4": -0.41, "Be#1–Ga#5": -0.98, "Be#1–Ga#6": 0.25, "Be#1–Ga#7": 0.59, "Be#1–Ga#8": 0.82, "Be#1–Ga#10": -0.37}, "direction_of_Be#1's_move": "83° from the c axis", "by_method_cm⁻¹": {"r²SCAN": 792, "HSE06": 804, "PBEsol": 763, "RPBE": 776}, "methods'_range_as_%_of_their_mean": 5.2}, {"r²SCAN_wavenumber_cm⁻¹": 785, "degeneracy": 1, "lies": "6% above the host's phonon bands, but so near them that the longest longitudinal optical waves, which the cell lacks, may reach it", "shares_of_its_kinetic_energy": {"Be#1": 0.49, "N#4": 0.12, "N#3": 0.07}, "moves_for_a_longest_of_1": {"Be#1": "-0.29 -0.96 -0.02", "N#2": "-0.02 0.13 0.00", "N#3": "0.21 0.21 -0.06", "N#4": "0.03 0.38 0.08"}, "changes_of_bonds_with_those_moves": {"Be#1–N#2": -0.3, "Be#1–N#3": -1.03, "Be#1–N#4": 1.34, "Be#1–Ga#5": 0.23, "Be#1–Ga#6": -0.89, "Be#1–Ga#7": 0.68, "Be#1–Ga#8": -0.19, "Be#1–Ga#9": 0.77, "Be#1–Ga#10": -0.66}, "direction_of_Be#1's_move": "89° from the c axis", "by_method_cm⁻¹": {"r²SCAN": 785, "HSE06": 796, "PBEsol": 760, "RPBE": 772}, "methods'_range_as_%_of_their_mean": 4.6}, {"r²SCAN_wavenumber_cm⁻¹": 505, "degeneracy": 1, "lies": "in the gap between the host's phonon bands, from 342 to 538 cm⁻¹", "motion": "It's mostly a motion of other atoms, with under a tenth of its kinetic energy on Be#1.", "shares_of_its_kinetic_energy": {"N#3": 0.35, "N#4": 0.34, "N#2": 0.16}, "moves_for_a_longest_of_1": {"Be#1": "0.08 0.15 -0.02", "N#2": "0.32 0.60 0.00", "N#3": "0.48 -0.70 -0.53", "N#4": "-0.82 0.08 0.53", "Ga#5": "0.03 0.05 0.00", "Ga#6": "-0.06 -0.01 0.03", "Ga#7": "0.03 -0.05 -0.03", "Ga#9": "0.07 0.02 -0.04", "Ga#10": "-0.01 0.07 0.04", "P#11": "-0.07 -0.11 0.00"}, "changes_of_bonds_with_those_moves": {"Be#1–Ga#6": 0.16, "Be#1–Ga#7": -0.13}, "by_method_cm⁻¹": {"r²SCAN": 505, "HSE06": 503, "PBEsol": 487, "RPBE": 497}, "methods'_range_as_%_of_their_mean": 3.5}, {"r²SCAN_wavenumber_cm⁻¹": 472, "degeneracy": 1, "lies": "in the gap between the host's phonon bands, from 342 to 538 cm⁻¹", "shares_of_its_kinetic_energy": {"Be#1": 0.45, "N#2": 0.11, "P#11": 0.09, "N#3": 0.07, "Ga#5": 0.07, "N#4": 0.06}, "moves_for_a_longest_of_1": {"Be#1": "-0.14 0.07 0.99", "N#2": "-0.34 0.20 0.08", "N#3": "-0.25 0.08 0.18", "N#4": "-0.20 0.16 0.16", "Ga#5": "0.11 -0.06 -0.05", "Ga#6": "0.02 0.04 -0.03", "Ga#7": "-0.03 -0.04 -0.02", "Ga#8": "0.06 -0.03 -0.03", "Ga#9": "0.05 0.06 -0.01", "Ga#10": "-0.03 -0.06 -0.01", "P#11": "-0.10 0.04 -0.22"}, "changes_of_bonds_with_those_moves": {"Be#1–N#2": -0.36, "Be#1–Ga#5": -0.72, "Be#1–Ga#6": -0.43, "Be#1–Ga#7": -0.42, "Be#1–Ga#8": 0.86, "Be#1–Ga#9": 0.65, "Be#1–Ga#10": 0.63}, "direction_of_Be#1's_move": "9° from the c axis"}, {"r²SCAN_wavenumber_cm⁻¹": 452, "degeneracy": 1, "lies": "in the gap between the host's phonon bands, from 342 to 538 cm⁻¹", "shares_of_its_kinetic_energy": {"N#4": 0.33, "N#3": 0.31, "Be#1": 0.15, "Ga#6": 0.05, "Ga#7": 0.04, "N#2": 0.02}, "moves_for_a_longest_of_1": {"Be#1": "-0.41 -0.74 -0.03", "N#2": "-0.10 -0.23 0.00", "N#3": "-0.63 -0.74 0.06", "N#4": "-0.29 -0.95 -0.10", "Ga#6": "0.01 0.16 -0.06", "Ga#7": "0.13 0.09 0.06", "Ga#9": "-0.01 0.04 -0.04", "Ga#10": "0.04 0.00 0.04", "P#11": "0.04 0.12 -0.04"}, "changes_of_bonds_with_those_moves": {"Be#1–N#3": 0.2, "Be#1–N#4": -0.21, "Be#1–Ga#6": -0.81, "Be#1–Ga#7": 0.82, "Be#1–Ga#9": 0.63, "Be#1–Ga#10": -0.67}}, {"r²SCAN_wavenumber_cm⁻¹": 432, "degeneracy": 1, "lies": "in the gap between the host's phonon bands, from 342 to 538 cm⁻¹", "shares_of_its_kinetic_energy": {"N#2": 0.35, "Be#1": 0.25, "N#3": 0.09, "N#4": 0.07, "Ga#7": 0.06, "Ga#6": 0.05}, "moves_for_a_longest_of_1": {"Be#1": "-0.64 0.33 -0.70", "N#2": "-0.77 0.45 -0.30", "N#3": "-0.44 -0.15 0.08", "N#4": "-0.07 0.40 0.05", "Ga#5": "0.06 -0.03 -0.05", "Ga#6": "0.03 -0.15 0.07", "Ga#7": "0.15 0.05 0.07", "Ga#9": "-0.05 -0.07 0.00", "Ga#10": "0.03 0.09 0.00", "P#11": "0.02 -0.03 0.14"}, "changes_of_bonds_with_those_moves": {"Be#1–N#2": -0.11, "Be#1–N#3": 0.23, "Be#1–N#4": 0.23, "Be#1–Ga#5": -0.41, "Be#1–Ga#6": 0.79, "Be#1–Ga#7": 0.84, "Be#1–Ga#9": -0.69, "Be#1–Ga#10": -0.75}, "direction_of_Be#1's_move": "46° from the c axis", "isotopes_in_r²SCAN": [{"change": "¹⁵N in place of ¹⁴N at N#2", "wavenumber_cm⁻¹": 426, "shift_cm⁻¹": -5.5}]}], "light_atoms_in_r²SCAN": [{"atom": "Be#1", "neighbours_Å": {"N#2": 1.696, "N#3": 1.698, "N#4": 1.703, "Ga#5": 2.258, "Ga#6": 2.298, "Ga#7": 2.303, "Ga#8": 2.581, "Ga#9": 2.596, "Ga#10": 2.597}, "principal_axes": [{"axis": "-0.88 0.44 0.16", "force_constant_eV/Å²": 16.0, "own_wavenumber_cm⁻¹": 695, "quartiles_cm⁻¹": [630, 790, 790]}, {"axis": "-0.44 -0.90 -0.01", "force_constant_eV/Å²": 15.3, "own_wavenumber_cm⁻¹": 679, "quartiles_cm⁻¹": [580, 720, 780]}, {"axis": "0.14 -0.08 0.99", "force_constant_eV/Å²": 6.69, "own_wavenumber_cm⁻¹": 449, "quartiles_cm⁻¹": [430, 470, 470]}]}], "bonds_by_method_Å": {"mean from Be#1 to N#2, N#3 and N#4": {"r²SCAN": 1.699, "HSE06": 1.7, "PBEsol": 1.716, "RPBE": 1.713}}, "host_crystal": {"primitive_cell_Å": ["3.1839 0.0000 0.0000", "-1.5920 2.7574 0.0000", "0.0000 0.0000 5.1846"], "supercell_matrices": {"72 sites": [[-2, 1, 1], [2, -1, 1], [3, 3, 1]]}}, "run_times": ["r²SCAN relaxation, force constants and local modes, in VASP, in the small cell (73 atoms): 5,628 s on 16 vCPUs (AMD EPYC).", "HSE06 relaxation and displacements, in VASP, in the small cell (73 atoms): 2,776 s on 32 vCPUs (AMD EPYC).", "PBEsol relaxation and displacements, in VASP, in the small cell (73 atoms): 574 s on 16 vCPUs (AMD EPYC).", "RPBE relaxation and displacements, in VASP, in the small cell (73 atoms): 676 s on 16 vCPUs (AMD EPYC).", "r²SCAN single point at another spin, in VASP, in the small cell (73 atoms): 161 s on 16 vCPUs (AMD EPYC)."]}